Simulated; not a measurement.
{"material": "amorphous Si₉₄Sc₆ oxynitride with 27% N", "family": "silicate, aluminate and oxynitride glasses", "design": {"Al": 0, "Mg": 0, "Sr": 0, "La": 0, "Y": 0, "Sc": 6, "Ta": 0, "Ti": 0, "nitrogen": 27}, "nominal_atomic_percent": {"Si": 34.36, "Sc": 2.19, "O": 46.32, "N": 17.13}, "method": "One small cell of this glass, which a learned potential quenched from the melt. r²SCAN in the DFT code relaxed the atoms without spin, in a cell whose volume the potential had set, and HSE06 was run on the result. A gap lies between a cell's highest filled and lowest empty levels at Γ, so tail and defect states count. The formation energy is from the elements' crystals and O₂ and N₂ molecules, with no correction. The quench is many orders of magnitude faster than any real melt's, and the glass has no hydrogen or pores, so a deposited film may be denser or lighter. This composition may crystallise, unmix or lose nitrogen when it is really melted.", "check_against_measurements": "None of these values has been checked against measurements.", "atoms_in_the_cell": {"N": 13, "O": 36, "Sc": 1, "Si": 27}, "shows_crystalline_order": false, "formation_energy_ev_per_atom": -2.353, "r2scan_gap_ev": 2.546, "hse06_gap_ev": 3.63, "relaxation": {"converged": true, "steps": 6, "energy_change_ev": -0.108, "largest_force_left_ev_per_angstrom": 0.052}, "structure_from_the_learned_potential": {"cubic_cell_side_angstrom": 10.077, "positions_angstrom": {"N": [[6.336, 4.495, 1.872], [7.087, 3.05, 9.556], [7.345, 6.45, 7.898], [0.221, 6.54, 7.393], [6.265, 9.338, 4.864], [5.095, 3.947, 7.345], [5.656, 1.34, 8.572], [2.426, 5.261, 7.119], [3.914, 7.368, 0.116], [3.794, 3.293, 5.261], [6.474, 7.022, 0.195], [7.305, 1.17, 3.108], [0.39, 1.819, 6.779]], "O": [[3.824, 8.338, 4.296], [6.15, 4.467, 4.656], [0.664, 4.932, 4.94], [2.208, 7.2, 2.348], [2.732, 2.684, 7.834], [1.061, 1.416, 9.424], [9.768, 9.161, 7.156], [5.437, 8.788, 8.798], [1.724, 5.937, 9.918], [8.41, 5.237, 3.486], [4.208, 0.832, 4.261], [0.61, 3.89, 8.677], [8.69, 3.104, 1.613], [4.254, 9.732, 6.65], [8.48, 0.533, 5.513], [8.199, 7.386, 5.384], [9.128, 2.889, 4.196], [2.026, 0.106, 1.312], [7.598, 0.444, 0.54], [8.511, 4.825, 6.061], [1.471, 9.361, 3.68], [4.31, 2.858, 2.594], [3.541, 5.155, 1.707], [3.352, 0.206, 9.115], [1.315, 8.772, 9.166], [9.094, 7.754, 9.466], [6.318, 2.022, 5.581], [1.759, 7.191, 5.058], [8.293, 0.873, 8.162], [5.61, 9.338, 1.547], [2.035, 1.89, 3.395], [4.559, 3.641, 10.011], [7.859, 8.697, 2.83], [9.897, 0.976, 2.477], [8.472, 5.303, 0.185], [6.31, 6.792, 3.634]], "Sc": [[5.336, 6.565, 8.53]], "Si": [[4.648, 0.027, 8.199], [7.106, 9.925, 1.996], [1.347, 0.573, 2.717], [1.319, 5.989, 5.992], [4.689, 4.033, 1.541], [1.115, 2.401, 8.111], [5.335, 8.206, 0.389], [8.431, 6.345, 6.65], [7.894, 6.65, 9.529], [1.272, 5.333, 8.488], [9.225, 4.42, 4.647], [3.36, 3.803, 6.858], [5.512, 3.045, 8.811], [1.91, 0.092, 9.784], [7.266, 1.336, 9.277], [8.763, 2.058, 2.836], [2.846, 6.464, 1.004], [5.502, 3.413, 5.669], [3.527, 2.256, 3.895], [0.079, 8.158, 8.328], [7.204, 8.032, 4.209], [4.587, 9.551, 5.046], [2.321, 7.995, 3.762], [7.084, 0.801, 4.789], [6.769, 5.254, 3.365], [9.32, 0.663, 6.896], [7.655, 4.022, 0.775]]}}, "structure_relaxed_by_dft": {"cubic_cell_side_angstrom": 10.077, "positions_angstrom": {"N": [[6.343, 4.498, 1.864], [7.103, 3.052, 9.553], [7.34, 6.41, 7.918], [0.216, 6.531, 7.401], [6.262, 9.339, 4.827], [5.091, 3.931, 7.336], [5.653, 1.347, 8.585], [2.414, 5.256, 7.112], [3.908, 7.397, 0.133], [3.791, 3.274, 5.259], [6.452, 7.011, 0.185], [7.311, 1.195, 3.112], [0.387, 1.8, 6.781]], "O": [[3.819, 8.337, 4.305], [6.15, 4.45, 4.645], [0.654, 4.949, 4.966], [2.217, 7.215, 2.353], [2.715, 2.702, 7.842], [1.048, 1.416, 9.429], [9.752, 9.141, 7.141], [5.466, 8.827, 8.845], [1.742, 5.928, 9.912], [8.409, 5.227, 3.504], [4.193, 0.831, 4.252], [0.573, 3.894, 8.648], [8.714, 3.106, 1.599], [4.288, 9.73, 6.652], [8.481, 0.51, 5.5], [8.17, 7.356, 5.387], [9.161, 2.884, 4.189], [2.038, 0.082, 1.307], [7.615, 0.448, 0.553], [8.494, 4.791, 6.076], [1.475, 9.385, 3.689], [4.325, 2.859, 2.585], [3.549, 5.166, 1.717], [3.343, 0.219, 9.093], [1.3, 8.782, 9.157], [9.095, 7.75, 9.47], [6.319, 2.007, 5.597], [1.739, 7.223, 5.069], [8.275, 0.847, 8.152], [5.631, 9.338, 1.575], [2.034, 1.903, 3.363], [4.568, 3.67, 10.001], [7.877, 8.699, 2.828], [9.899, 0.971, 2.464], [8.477, 5.314, 0.207], [6.313, 6.785, 3.609]], "Sc": [[5.351, 6.592, 8.554]], "Si": [[4.655, 0.031, 8.206], [7.116, 9.941, 2.007], [1.358, 0.579, 2.696], [1.315, 6.018, 6.003], [4.694, 4.042, 1.532], [1.094, 2.395, 8.111], [5.323, 8.23, 0.417], [8.397, 6.31, 6.65], [7.9, 6.647, 9.536], [1.254, 5.328, 8.49], [9.226, 4.412, 4.664], [3.357, 3.787, 6.856], [5.526, 3.042, 8.82], [1.904, 0.094, 9.771], [7.271, 1.329, 9.278], [8.779, 2.069, 2.828], [2.852, 6.473, 1.008], [5.496, 3.4, 5.67], [3.524, 2.258, 3.872], [0.076, 8.159, 8.319], [7.204, 8.026, 4.19], [4.587, 9.557, 5.04], [2.315, 8.012, 3.766], [7.088, 0.801, 4.788], [6.777, 5.244, 3.361], [9.316, 0.654, 6.892], [7.666, 4.02, 0.775]]}}, "run_times": ["a learned potential's quench at 7 K/ps in LAMMPS, 4 melts to a run, 4 runs (400 to 402 atoms): 4,833 to 4,953 s each on 4 vCPUs (AMD EPYC).", "a learned potential's quench of 6 small cells in LAMMPS (82 atoms): 233 s on 4 vCPUs (AMD EPYC).", "r²SCAN relaxation, 6 runs (77 to 82 atoms): 14 to 27 s each on 16 vCPUs (AMD EPYC).", "r²SCAN single point, 6 runs (77 to 82 atoms): 8 to 36 s each on 16 vCPUs (AMD EPYC, Intel Xeon).", "HSE06 single point, 6 runs (77 to 82 atoms): 22 to 97 s each on 16 vCPUs (AMD EPYC, Intel Xeon)."]}